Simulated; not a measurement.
{"formula": "MnNi3Al4", "space_group": "P4/mmm", "property": "magnetocrystalline anisotropy and orbital moments", "method": {"name": "r²SCAN with spin–orbit coupling, in the projected form, by second variation, summed by tetrahedra", "program": "dft", "known_error": "On 20 ferromagnetic metals in our tests, given their measured structures and orders, it had the measured easy direction for 16 and the anisotropy constant within a factor of two for 10, but another order can reverse its sign. r²SCAN has no unique form for spins that can tilt. On 60 random magnets with small cells, in the DFT code but with smearing, older PAW data and coarser k-meshes, the spin–orbit part in its multicollinear form, which we trust less, differed from the projected form's by a median of 21%, and had the other sign for 6. In the projected form, second variation came within 10% of self-consistent runs for 56 of the 58 of those that had both."}, "notes": ["The anisotropy is for 0 K, and includes the dipolar energy. We haven't tested the orbital moments against measurements.", "An element's sites are numbered as they come in the structure.", "The remaining notes are on the crystal's structure and ground state.", "r²SCAN can give a metal moments that are too large, or that the real one lacks, and can choose the wrong order."], "caution": "The crystal's structure or ground state is in some doubt; see the notes after the results.", "structure": {"cell": {"a": 2.836, "c": 12.178}, "sites": [["Mn", "1a", 0, 0, 0], ["Ni", "1b", 0, 0, 0.5], ["Ni", "2g", 0, 0, 0.2621], ["Al", "2h", 0.5, 0.5, 0.1419], ["Al", "2h", 0.5, 0.5, 0.381]], "relaxed_in": "r²SCAN", "starting_structure": "a guess, made by putting other elements into another crystal's structure, and relaxing or resizing it with learned potentials"}, "values": {"anisotropy_constant_MJ_per_m3": 0.17, "anisotropy_energy_meV_per_magnetic_atom": 0.1, "easy_axis": "c", "direction_is_clear_of_the_k_point_error": true, "orbital_moments_μB": {"spins along c": {"Mn": 0.021}, "spins along a": {"Mn": 0.013}}}, "ground_state": {"method": "r²SCAN", "program": "dft", "energy_above_hull_meV_per_atom": 7, "magnetic_order": "antiferromagnetic", "kind_of_order_is_decided_in_this_method": false}, "notes_on_the_results": {"notes": ["In the calculated order, spins are parallel out to 12.03 Å, and opposed in all of the Mn–Mn pairs at 12.18 Å and in all at 12.50 Å. The real crystal's pattern can be another.", "Spin–orbit coupling is added to the collinear state by second variation. In r²SCAN the spin moments within atomic spheres are Mn ±3.09, Al1 ±0.06 μB.", "The easy axis is c. Spins at right angles to it, along a, cost 0.102 meV per magnetic atom more, so K = 0.168 MJ/m³, to within about 0.013 from the k-points and how they are summed.", "In meV per magnetic atom, the energy along a less that along c is made of +0.242 from spin–orbit coupling in second variation with smearing, +0.004 from removing the smearing and −0.143 from the dipolar fields between the atoms (without a sample's shape). Half the change in each element's spin–orbit energy is Mn +0.207, Ni +0.034, Al +0.002. That splits what two elements cause together equally between them, and would add up to the first part if second order were exact.", "Orbital moments are means over a site's atoms, projected on orthogonalised (Löwdin) atomic orbitals, in second variation, and positive where parallel to the atom's spin.", "The dipolar part is summed over the spin density of the run without spin–orbit coupling. It leaves out each atom's field on itself, taking an atom to be all the points that lie nearest to it. With touching spheres as the atoms, it would be −0.142 meV per magnetic atom, in place of −0.143.", "In its projected form, r²SCAN sees the spin density only along the direction that is being tested, so a tilt of the spins away from that direction has no exchange field.", "The finest k-mesh has 1,568 points. The directions' energies are summed on it by tetrahedra, which have no smearing but converge more slowly with the k-mesh. The density, the spin and orbital moments and the elements' shares have a Gaussian smearing of 0.1 eV. The PAW data and the cutoff, of 528 eV, are the defaults of the DFT code.", "The remaining notes are on the crystal's structure and ground state.", "The magnetic order is undecided, since the lowest states are too close to rank with confidence."]}, "run_times": {"this_property": ["r²SCAN single point (16 atoms, 196 k-points, spin-polarised): 34 s on 4 vCPUs (Intel Xeon).", "NumPy and SciPy, dipolar sum over the spin density: 16 s on 4 vCPUs (Intel Xeon).", "r²SCAN single point with force-theorem magnetic anisotropy, continued from the converged state, 2 runs (16 atoms, 196 k-points, spin-polarised): 5.5 min and 8.4 min (1,568-point k-mesh for the non-self-consistent bands) on 4 vCPUs (Intel Xeon).", "Together these used 59 vCPU-minutes."]}}